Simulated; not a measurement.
{"property": "ideal shear strength", "host": "NbC", "host_structure": "rock-salt", "load": "shear on (1 1 1) along [1 1 -2]", "series": ["Ideal strengths of rock-salt NbC", "The ideal strength of rock-salt crystals in shear on (1 1 1) along [1 1 -2]"], "definition": "The crystal's (1 1 1) planes, whose normal is z, are sheared evenly towards [1 1 -2], which is x, with its atoms and the other five stresses relaxed. The ideal strength is the first peak of the true stress against the engineering strain, along a path that keeps the cell's periodicity and the symmetry that the load leaves. It is an upper bound for a crystal with no defects, and real ones usually fail far below it.", "method": "r²SCAN, PBEsol and RPBE each relaxed the crystal and followed its own path, in VASP 6.6.1 (a patched build), in a cell of 2 atoms with 6,859 k-points and Methfessel–Paxton smearing of 0.2 eV. All values are from plane waves to 600 eV and the PAW datasets Nb_sv_GW and C_GW_new. Stresses were corrected for the basis's Pulay stress. An optimiser of ours relaxed whatever the load's symmetry leaves free, until what was left should change the stress by about 1% or 0.02 GPa, though a point, even the peak, can be some 6% high where the crystal is about to give way. The highest point was then nudged, within that symmetry, and relaxed again more tightly. A fall of under 2% or 0.12 GPa isn't counted as a peak. The peak is the highest calculated point, so its strain can be off by half a step, and its stress can be about 2% low. The runs had no spin, and at the highest stress a start from parallel moments found no lower state. r²SCAN's path was tested near its highest stress, and further back if it was unstable there. The test took the phonons by finite displacements (Phonopy), at the 16 wavevectors of a supercell of 32 atoms with 192 k-points, and long waves in every direction from the elastic constants under that stress. It misses instabilities at other wavevectors, and any that has healed by that strain. Wavevectors are in the conventional cell's reciprocal vectors. A long wave's stiffness isn't given where a phonon at Γ is imaginary. There is no spin–orbit coupling, zero-point motion or temperature.", "known_errors": "On the cases calculated so far, the main method missed its check against published measurements, most of them taken from abstracts or at second hand: a crystal's lowest limit in shear differed from the stress at an indenter's first pop-in by 38% (1.9 GPa) at the median of 22 crystals, and was the higher in 12, and the order was right in 83% of the pairs whose measurements differ by over 30%. In a sample of cases, a finer k-mesh with less smearing moved most peaks by under 1%, but several metals' by up to 7%. Where a curve pauses, the mesh can also decide whether that pause counts as the first peak, and so change the value severalfold. Single points in a second code, our DFT code, on the same structures gave most peak stresses within 2%, and all over 1 GPa within 6%. A metal's first slope is less certain than its peak. ", "peak_stress_GPa": {"r2SCAN": 55.3, "PBEsol": 58.4, "RPBE": 50.5}, "agreement": "The methods span 7.9 GPa, or 14% of their mean size.", "strain_at_the_peak_percent": {"r2SCAN": 52.5, "PBEsol": 49.0, "RPBE": 49.0}, "how_the_path_ends": {"r2SCAN, PBEsol and RPBE": "The stress passes through a smooth peak."}, "earlier_instability": "In r²SCAN the path becomes unstable at about 13.9% strain and 30.2 GPa, which is 55% of its highest stress, by a soft phonon at q = (0.5, -0.5, 0). Beyond that the crystal would leave this path. It may fail there, or turn into a less symmetric form that carries more, which wasn't followed.", "peak_stress_over_modulus_under_this_load_r2SCAN": 0.236, "unstrained_crystal": {"space_group": "Fm-3m (225)", "conventional_cell_to_which_the_indices_refer": {"r2SCAN": {"a_ang": 4.482}, "PBEsol": {"a_ang": 4.451}, "RPBE": {"a_ang": 4.504}}, "modulus_under_this_load_from_the_elastic_constants_r2SCAN_GPa": 234, "the_same_from_a_parabola_through_the_path's_first_three_points_r2SCAN_GPa": 235, "structure_r2SCAN": {"cell_ang": [[-0.915, 1.585, 2.588], [-0.915, -1.585, 2.588], [1.83, 0.0, 2.588]], "atoms_ang": ["Nb 0.000 0.000 0.000", "C 0.000 0.000 3.882"]}}, "path_r2SCAN": {"columns": ["strain_percent", "stress_GPa", "energy_meV_per_atom", "volume_change_percent", "strain_along_z_percent", "the_Nb–C_bond_that_stretches_most_ang"], "rows": ["0.0 | 0.0 | 0.0 | 0.0 | 0.0 | 2.241", "1.4 | 3.31 | 1.6 | 0.0 | 0.0 | 2.248", "3.5 | 8.34 | 10.2 | 0.1 | 0.1 | 2.258", "7.0 | 16.3 | 40.4 | 0.4 | 0.4 | 2.278", "10.5 | 23.8 | 89.2 | 0.9 | 1.1 | 2.299", "14.0 | 30.4 | 155.0 | 1.6 | 1.9 | 2.322", "17.5 | 35.9 | 234.8 | 2.5 | 2.9 | 2.348", "21.0 | 39.8 | 325.1 | 3.3 | 4.1 | 2.374", "24.5 | 41.7 | 420.7 | 4.3 | 5.4 | 2.4", "28.0 | 43.6 | 520.8 | 5.2 | 7.0 | 2.428", "31.5 | 45.8 | 624.8 | 6.3 | 8.6 | 2.459", "35.0 | 48.3 | 733.9 | 7.5 | 10.0 | 2.492", "38.5 | 50.6 | 847.8 | 8.9 | 11.5 | 2.527", "42.0 | 52.6 | 967.6 | 10.5 | 13.1 | 2.565", "45.5 | 54.3 | 1093.2 | 12.4 | 14.9 | 2.605", "49.0 | 55.3 | 1223.4 | 14.4 | 16.9 | 2.648", "52.5 | 55.3 | 1361.8 | 16.6 | 19.5 | 2.692", "56.0 | 54.3 | 1500.3 | 19.0 | 22.3 | 2.739", "59.5 | 51.9 | 1642.4 | 21.5 | 25.7 | 2.789"]}, "tests_of_stability_r2SCAN": {"columns": ["strain_percent", "lowest_phonon", "stiffness_of_the_softest_long_wave_GPa"], "rows": ["10.5 | 1.93 THz at q = (0.5, -0.5, 0) | 146.0", "14.0 | 0.36i THz at q = (0.5, -0.5, 0) | 120.7", "17.5 | 2.27i THz at q = (0.5, -0.5, 0) | 102.7", "28.0 | 5.28i THz at q = (1, 0, 0) | –", "45.5 | 14.59i THz at q = (1, 0, 0) | –"]}, "path_PBEsol_strain_percent_and_stress_GPa": "0.0 0.0; 1.4 3.41; 3.5 8.6; 7.0 16.7; 10.5 24.3; 14.0 31.1; 17.5 36.7; 21.0 40.4; 24.5 42.7; 28.0 44.8; 31.5 47.5; 35.0 50.6; 38.5 53.2; 42.0 55.7; 45.5 57.5; 49.0 58.4; 52.5 58.2; 56.0 57.1", "path_RPBE_strain_percent_and_stress_GPa": "0.0 0.0; 1.4 3.07; 3.5 7.74; 7.0 15.1; 10.5 22.0; 14.0 28.0; 17.5 33.0; 21.0 36.5; 24.5 38.4; 28.0 40.2; 31.5 42.4; 35.0 44.8; 38.5 46.8; 42.0 48.7; 45.5 50.0; 49.0 50.5; 52.5 50.2; 56.0 49.0", "at_the_highest_stress_r2SCAN": {"space_group": "C2/m (12)", "stresses_xx_yy_zz_yz_xz_xy_GPa_tension_positive": [0.03, -0.05, -0.1, 0.0, 55.3, 0.0], "bonds_in_the_cell_with_their_lengths_unstrained_and_here_ang": ["4 Nb–C: 2.24 to 2.69", "2 Nb–C: 2.24 to 1.98"], "structure": {"cell_ang": [[0.398, 1.472, 3.093], [0.398, -1.472, 3.093], [3.279, 0.0, 3.093]], "atoms_ang": ["Nb 0.000 0.000 0.000", "C 2.038 0.000 4.640"]}}, "run_times": ["r²SCAN relaxation of the crystal, in VASP (2 atoms): 243 s on 16 vCPUs (AMD EPYC).", "r²SCAN relaxations along the path, in VASP, 3 runs (2 atoms): 1,169 to 1,308 s each on 16 vCPUs (AMD EPYC, Intel Xeon).", "r²SCAN single point at the peak, and a trial of moments, in VASP (2 atoms): 423 s on 16 vCPUs (AMD EPYC).", "r²SCAN phonons and stiffness of the unstrained crystal, in VASP (32 atoms): 1,512 s on 32 vCPUs (AMD EPYC).", "r²SCAN phonons and stiffness of the strained crystal, in VASP, 5 runs (32 atoms): 3,506 to 16,490 s each on 32 vCPUs (Intel Xeon).", "PBEsol relaxation of the crystal, in VASP (2 atoms): 25 s on 16 vCPUs (AMD EPYC).", "PBEsol relaxations along the path, in VASP (2 atoms): 1,377 s on 16 vCPUs (AMD EPYC).", "RPBE relaxation of the crystal, in VASP (2 atoms): 37 s on 16 vCPUs (AMD EPYC).", "RPBE relaxations along the path, in VASP (2 atoms): 1,103 s on 16 vCPUs (AMD EPYC)."]}